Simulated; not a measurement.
{"series": "Local modes of H_i–O_i in Hf₀.₅Zr₀.₅O₂ in hafnia's polar orthorhombic form, with Hf and Zr in alternate (001) planes, by charge", "what_changes": "the charge", "about": "These values are gathered from the members' own records, and the series may have further members that aren't given here. A pair of members is compared in the methods that have both. The methods disagree on it if two put it in opposite orders, each by more than any stated margin, and it's otherwise too close to tell if one is within that margin. Signs are counted likewise. A percentage is null where the mean size is within the margin. Agreement between methods doesn't show that they're right.", "quantities": [{"quantity": "the harmonic wavenumber of the highest local vibrational mode of the defect's light atoms and their neighbours, in cm⁻¹", "methods_and_checks": ["Plane-wave PAW DFT in VASP, by finite displacements, in cells of 64 to 224 sites. Each method relaxes the defect itself, on one fixed lattice. A mode counts as local only outside the host's phonon bands, so a defect with none may still vibrate faster than one whose mode lies in a gap between them. Another method's value is for the mode that is highest in r²SCAN, though it may not be that method's own highest. It's r²SCAN's value times their ratio, which may be from a smaller cell or fewer k-points. A small v is a vacancy. For modes of H, r²SCAN passed a check against 43 measured lines, mostly stretches, in Si, Ge, III–V and II–VI compounds and oxides. Taking the anharmonic fundamental where one is given, it was 3.3% off on average and 12% at worst, and its changes between defects in one host were 15% off, with the right sign in all 61 that were over 3%. Ten of those stretches have only a harmonic value, which was 5% too high on average. With the same anharmonic shifts, HSE06 was about 4% off (mostly too high), PBEsol 6% (mostly too low) and RPBE 3%."], "members": [{"member": "-3", "note": "In r²SCAN it lies 110% above the host's phonon bands. The light atom with the largest share is H (98%), which is nearest to Zr at 1.93 Å and Hf at 2.07 Å.", "r²SCAN": 1645.0, "HSE06": 1641.0, "PBEsol": 1604.0, "RPBE": 1636.0}, {"member": "-1", "note": "In r²SCAN it lies 317% above the host's phonon bands. The light atom with the largest share is H (94%), which is nearest to O at 0.98 Å and Zr at 2.32 Å.", "r²SCAN": 3271.0, "HSE06": 3400.0, "PBEsol": 2949.0, "RPBE": 3116.0}, {"member": "+1", "note": "In r²SCAN it lies 362% above the host's phonon bands. The light atom with the largest share is H (94%), which is nearest to O at 0.97 Å and Hf at 2.45 Å.", "r²SCAN": 3622.0, "HSE06": 3704.0, "PBEsol": 3432.0, "RPBE": 3521.0}], "agreement": {"margin": 10.0, "all methods": {"on_each_member's_sign": {"agree": 3, "disagree": 0}, "on_each_pair's_order": {"agree": 3, "disagree": 0}}, "HSE06 against r²SCAN": {"on_each_member's_sign": {"agree": 3, "disagree": 0}, "on_each_pair's_order": {"agree": 3, "disagree": 0}, "mean_difference": 69.0, "mean_absolute_difference_as_percent_of_the_mean_size": 2.5, "mean_absolute_difference_in_changes_between_members_as_percent_of_their_mean_size": 6.7}, "PBEsol against r²SCAN": {"on_each_member's_sign": {"agree": 3, "disagree": 0}, "on_each_pair's_order": {"agree": 3, "disagree": 0}, "mean_difference": -184.0, "mean_absolute_difference_as_percent_of_the_mean_size": 6.5, "mean_absolute_difference_in_changes_between_members_as_percent_of_their_mean_size": 14.2}, "RPBE against r²SCAN": {"on_each_member's_sign": {"agree": 3, "disagree": 0}, "on_each_pair's_order": {"agree": 3, "disagree": 0}, "mean_difference": -88.3, "mean_absolute_difference_as_percent_of_the_mean_size": 3.1, "mean_absolute_difference_in_changes_between_members_as_percent_of_their_mean_size": 7.4}}}]}